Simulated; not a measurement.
{"series": "Pairs of Zn on a site of Ga with a defect on a site of Zn in crystalline InGaZnO4 with Ga and Zn ordered, at the charge +1", "what_changes": "the partner", "about": "These values are gathered from the members' own records, and the series may have further members that aren't given here. A pair of members is compared in the methods that have both. The methods disagree on it if two put it in opposite orders, each by more than any stated margin, and it's otherwise too close to tell if one is within that margin. Signs are counted likewise. A percentage is null where the mean size is within the margin. Agreement between methods doesn't show that they're right.", "quantities": [{"quantity": "the relaxation volume with the Fermi level tied to the conduction band's edge, in Å³", "methods_and_checks": ["Plane-wave PAW DFT, from supercells' stresses, with each method on its own lattice. Against measurements, and as a share of their mean size, HSE06 missed the volumes of 12 dopants in Si, Ge, GaAs and diamond by 20% on average, the pressure shifts of 16 levels in Si, Ge, GaAs and InP by 19%, and the traceless dipoles of 6 defects in Si and diamond by 26%, with every clear sign right. Most of those levels' shifts are largely the band's own. No other host was checked, and so no oxide or nitride."], "members": [{"member": "Ga on a site of Zn", "HSE06": 7.9, "DD-r²SCAN": 7.9, "HSEsol": 5.8}, {"member": "Li on a site of Zn", "HSE06": 15.4, "DD-r²SCAN": 14.4, "HSEsol": 14.2}], "agreement": {"margin": 0.7, "all methods": {"on_each_member's_sign": {"agree": 2, "disagree": 0}, "on_each_pair's_order": {"agree": 1, "disagree": 0}}, "DD-r²SCAN against HSE06": {"on_each_member's_sign": {"agree": 2, "disagree": 0}, "on_each_pair's_order": {"agree": 1, "disagree": 0}, "mean_difference": -0.5, "mean_absolute_difference_as_percent_of_the_mean_size": 4.3, "mean_absolute_difference_in_changes_between_members_as_percent_of_their_mean_size": 13.3}, "HSEsol against HSE06": {"on_each_member's_sign": {"agree": 2, "disagree": 0}, "on_each_pair's_order": {"agree": 1, "disagree": 0}, "mean_difference": -1.65, "mean_absolute_difference_as_percent_of_the_mean_size": 14.2, "mean_absolute_difference_in_changes_between_members_as_percent_of_their_mean_size": 12.0}}}]}